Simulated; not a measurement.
{"series": "Paramagnetic defects on a site of As in zinc-blende GaAs, at the charge +1", "what_changes": "what is there (a small v is a vacancy)", "about": "These values are gathered from the members' own records, and the series may have further members that aren't given here. A pair of members is compared in the methods that have both. The methods disagree on it if two put it in opposite orders, each by more than any stated margin, and it's otherwise too close to tell if one is within that margin. Signs are counted likewise. A percentage is null where the mean size is within the margin. Agreement between methods doesn't show that they're right.", "quantities": [{"quantity": "the principal hyperfine coupling of ⁷⁵As, for the shell and along the axis where it's largest in HSE06, in MHz", "methods_and_checks": ["These are calculated by DFT in VASP, in HSE06, a dielectric-dependent PBE0, r²SCAN and PBEsol, all at HSE06's static structure, with no spin–orbit coupling. Even in the hybrids, a small isotropic part can be off by tens of per cent or more for that reason, as each record's tests on radicals show. Each cell has one k-point. For the same spin density a coupling goes as 1/S. Against measured couplings, HSE06's median error in size was 7% for nuclei other than transition-metal guests' own, which passed our check, and 39% for those, which missed it: d³ and d⁵ ions were too small, and the d⁷ and d⁸ ions of Co, Ni and Cu too large."], "members": [{"member": "Cl_As, S = 1/2", "note": "never the lowest charge", "HSE06": 157.0, "DD-PBE0": 138.0, "r²SCAN": 160.0, "PBEsol": 110.0}, {"member": "F_As, S = 1/2", "note": "never the lowest charge", "HSE06": 110.0, "DD-PBE0": 92.3, "r²SCAN": 113.0, "PBEsol": 77.1}, {"member": "Ga_As, S = 3/2", "note": "another state is close", "HSE06": 23.3, "DD-PBE0": 22.0, "r²SCAN": 26.9, "PBEsol": 22.2}], "agreement": {"margin": 1.0, "all methods": {"on_each_member's_sign": {"agree": 3, "disagree": 0}, "on_each_pair's_order": {"agree": 3, "disagree": 0}}, "DD-PBE0 against HSE06": {"on_each_member's_sign": {"agree": 3, "disagree": 0}, "on_each_pair's_order": {"agree": 3, "disagree": 0}, "mean_difference": -12.7, "mean_absolute_difference_as_percent_of_the_mean_size": 13.1, "mean_absolute_difference_in_changes_between_members_as_percent_of_their_mean_size": 13.2}, "r²SCAN against HSE06": {"on_each_member's_sign": {"agree": 3, "disagree": 0}, "on_each_pair's_order": {"agree": 3, "disagree": 0}, "mean_difference": 3.2, "mean_absolute_difference_as_percent_of_the_mean_size": 3.3, "mean_absolute_difference_in_changes_between_members_as_percent_of_their_mean_size": 0.4}, "PBEsol against HSE06": {"on_each_member's_sign": {"agree": 3, "disagree": 0}, "on_each_pair's_order": {"agree": 3, "disagree": 0}, "mean_difference": -27.0, "mean_absolute_difference_as_percent_of_the_mean_size": 27.9, "mean_absolute_difference_in_changes_between_members_as_percent_of_their_mean_size": 34.3}}}, {"quantity": "the principal hyperfine coupling of ⁶⁹Ga, for the shell and along the axis where it's largest in HSE06, in MHz", "methods_and_checks": ["These are calculated by DFT in VASP, in HSE06, a dielectric-dependent PBE0, r²SCAN and PBEsol, all at HSE06's static structure, with no spin–orbit coupling. Even in the hybrids, a small isotropic part can be off by tens of per cent or more for that reason, as each record's tests on radicals show. Each cell has one k-point. For the same spin density a coupling goes as 1/S. Against measured couplings, HSE06's median error in size was 7% for nuclei other than transition-metal guests' own, which passed our check, and 39% for those, which missed it: d³ and d⁵ ions were too small, and the d⁷ and d⁸ ions of Co, Ni and Cu too large."], "members": [{"member": "Cl_As, S = 1/2", "note": "never the lowest charge", "HSE06": 2415.0, "DD-PBE0": 2026.0, "r²SCAN": 2312.0, "PBEsol": 1594.0}, {"member": "F_As, S = 1/2", "note": "never the lowest charge", "HSE06": 1666.0, "DD-PBE0": 1420.0, "r²SCAN": 1599.0, "PBEsol": 1200.0}, {"member": "Ga_As, S = 3/2", "note": "another state is close", "HSE06": -119.0, "DD-PBE0": -79.8, "PBEsol": -31.4}]}]}